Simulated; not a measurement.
{"formula": "Ba3Ta2Se8", "space_group": "P2", "property": "Bader charges", "method": {"name": "r²SCAN+rVV10, with Bader's analysis of the density", "program": "our DFT code", "known_error": "In our tests on over 100 crystals, our DFT code's and VASP's mean charges of an element differed by 0.01 e in the median, and by about 0.3 e at most, in perchlorates, where our DFT code's match a calculation with all the electrons."}, "notes": ["Sites are numbered by element in the order of the structure's list, and are given only where an element's atoms differ by 0.05 e or more.", "A Bader charge is not an oxidation state: in a salt it's usually smaller, and in an alloy it also counts how the atoms share the space.", "Our own script averages the atoms' charges, and gives any maximum of the density on a bond between two like atoms of a non-metal or metalloid to those atoms.", "The values leave out spin–orbit coupling."], "caution": "The crystal's structure or ground state is in some doubt; see the notes after the results.", "values": {"mean_charges_e": {"Ba": 1.5, "Ta": 1.91, "Se": -1.04}, "charges_of_unlike_sites_e": {"Se1": -1.05, "Se2": -0.92, "Se3": -1.04, "Se4": -1.11, "Se5": -0.94, "Se6": -1.05, "Se7": -1.03, "Se8": -1.1, "Se9": -1.06, "Se10": -1.1, "Se11": -1.04, "Se12": -1.04}, "mean_basin_volumes_Å3": {"Ba": 27.3, "Ta": 13.3, "Se": 32.2}}, "structure": {"cell": {"a": 12.582, "b": 7.115, "c": 13.006, "beta": 108.98}, "sites": [["Ba", "1a", 0, 0, 0], ["Ba", "2e", 0.0907, 0.9722, 0.3604], ["Ba", "2e", 0.2129, 0.4595, 0.6562], ["Ba", "2e", 0.3159, 0.4629, 0.0352], ["Ba", "2e", 0.452, 0.953, 0.3105], ["Ta", "1c", 0.5, 0.9999, 0], ["Ta", "1d", 0.5, 0.4325, 0.5], ["Ta", "2e", 0.2306, 0.9367, 0.8283], ["Ta", "2e", 0.2353, 0.4825, 0.3256], ["Se", "2e", 0.0751, 0.4616, 0.395], ["Se", "2e", 0.1054, 0.6992, 0.8488], ["Se", "2e", 0.123, 0.2213, 0.8474], ["Se", "2e", 0.1707, 0.9524, 0.6276], ["Se", "2e", 0.1721, 0.7091, 0.1846], ["Se", "2e", 0.2012, 0.2023, 0.2053], ["Se", "2e", 0.3238, 0.9497, 0.048], ["Se", "2e", 0.3462, 0.7087, 0.4832], ["Se", "2e", 0.347, 0.2067, 0.4936], ["Se", "2e", 0.4059, 0.7219, 0.8507], ["Se", "2e", 0.4099, 0.2169, 0.8495], ["Se", "2e", 0.4426, 0.4671, 0.297]], "relaxed_in": "r²SCAN+rVV10", "starting_structure": "a guess, made by putting other elements into another crystal's structure, and relaxing or resizing it with learned potentials"}, "ground_state": {"method": "r²SCAN+rVV10", "program": "our DFT code", "energy_above_hull_meV_per_atom": 0, "magnetic_order": "none"}, "notes_on_the_results": {"notes": ["The remaining notes are on the crystal's structure and ground state.", "The crystal's relaxation began in space group P1 with 39 atoms in the primitive cell, and ended within 0.03 Å of the higher symmetry of space group P2.", "At its size, the gap in r²SCAN+rVV10 is typically 20 to 40% too narrow, by our tests, and can be under half the real one."]}, "run_times": {"this_property": ["Our DFT code, r²SCAN+rVV10 single point with Bader charges (39 atoms, 36 k-points): 91 s on 16 vCPUs (AMD EPYC)."]}}